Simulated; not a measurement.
{"material": "Amm2 BaTiO₃(100) on F-43m ScAuSn(100)", "family": "junctions of semiconductors and insulators", "design": {"substrate": "ScAuSn", "film": "BaTiO3 Amm2", "fit": 1}, "method": "One abrupt interface between two stoichiometric slabs in vacuum, at 0 K, with the film strained to the substrate. Indices are on the axes of each space group's standard setting. Each crystal was relaxed beforehand in r²SCAN+rVV10 in VASP. The learned potential PET-MAD ranked its faces and endings, and with D3 chose the arrangement, and but for magnetic metals and some other magnets set the film's thinning and inner displacements and each slab's far face, which DFT holds as they are. r²SCAN+rVV10 in our DFT code (PAW, 480 eV, dipole correction) relaxed up to 6 Å on each side of the interface, and the same atoms of each slab alone, for up to three pairs of endings. The values are those of the pair with the highest work of separation less the cost of its two cuts, which is the potential's less what the bare slabs gain in DFT. Band edges are those of the unstrained bulk crystals in HSE06, plus any spin–orbit shift from r²SCAN in VASP, lined up by the atoms' potentials in each slab's middle, and followed to the interface along any field there.", "check_against_measurements": {"summary": "The valence offsets were compared with published measurements on 103 pairs, whatever face was measured, and the conduction offsets on 40, many of them derived from measured gaps. They were 0.91 and 0.93 eV off (root mean square). Half of the valence offsets were within 0.38 eV, but 19 missed by over 1 eV, and the worst by 3.9 eV. Sorted afterwards, those with a face that is said to be made neutral by a partly filled plane, or with a warning of a field, did no better than predicting no change, and those with a gap of over 6 eV were about 1.2 eV off. The work and the dipole are unchecked. About a fifth of the library was added after this comparison: most of its magnets, ordered alloys and semimetals, every crystal of over 24 atoms, and those with Pr, Nd or a noble gas.", "properties": {"valence offset": {"bar": "missed, with a mean error in a change of 0.92 eV, against a bar of 0.35 and 1.76 for predicting no change", "least_change_taken_as_resolved": "0.95 eV"}, "conduction offset": {"bar": "missed, with a mean error in a change of 0.70 eV, against a bar of 0.35 and 1.42 for predicting no change", "least_change_taken_as_resolved": "0.95 eV"}}}, "known_limit": "Our DFT code often warns that a k-mesh, which is shifted off Γ, lacks the crystal's symmetry. For 107 bulk crystals with that warning, the HSE06 gaps were within 0.1 eV of VASP's. Its effect on the slabs is untested.", "warnings": ["Nothing tests how far the two crystals would react in time, or whether this interface could be grown. Other faces, endings or oxygen contents can give very different values."], "caution": "Some of these results are doubtful; see the notes after them.", "substrate": {"formula": "ScAuSn", "space_group": "F-43m", "lattice_lengths_A": [6.45, 6.45, 6.45], "face": "(100)", "cells_in_the_ending": 2, "outer_planes_before_relaxing": "Au, Sc₂Sn₂ at 1.6 Å", "on_the_relaxed_bare_face": "each element's outermost atom lies at a depth of 0.0 Å for Au, 1.0 Å for Sn and 1.2 Å for Sc", "hse06_gap_eV": 0.16, "r2scan_rvv10_gap_without_spin_orbit_coupling_eV": 0.22, "spin_orbit_coupling_included": true, "bare_ionisation_energy_eV": 3.99, "bare_electron_affinity_eV": 3.83}, "film": {"formula": "BaTiO3", "space_group": "Amm2", "lattice_lengths_A": [3.972, 5.668, 5.683], "face": "(100)", "cells_in_the_ending": 1, "outer_planes_before_relaxing": "TiO₂, BaO at 2.0 Å", "on_the_relaxed_bare_face": "each element's outermost atom lies at a depth of 0.0 Å for O, 0.1 Å for Ti and 1.9 Å for Ba", "note": "The lattice lengths are the unstrained crystal's, and the bare levels the strained film's.", "hse06_gap_eV": 3.52, "r2scan_rvv10_gap_without_spin_orbit_coupling_eV": 2.44, "spin_orbit_coupling_included": true, "bare_ionisation_energy_eV": 7.45, "bare_electron_affinity_eV": 3.93}, "fit": "5 cells of BaTiO₃(100) on 4 of ScAuSn(100), with [031] along [01-1], in 83.2 Å² and 209 atoms; the film is strained by +1.8% and +1.5% in the plane and −0.8% along its normal", "values": {"valence_offset_eV": -3.59, "conduction_offset_eV": -0.23, "work_of_separation_J_per_m2": 1.53, "shortest_distance_across_A": 2.02, "interface_dipole_eV": -0.13, "alignment": "a broken gap (type III), with the lower conduction edge in BaTiO₃ and the higher valence edge in ScAuSn"}, "standard_errors": {"valence_offset_eV": 0.2, "conduction_offset_eV": 0.2, "interface_dipole_eV": 0.2}, "definitions": {"valence_offset_eV": "The film's valence edge less the substrate's.", "conduction_offset_eV": "The film's conduction edge less the substrate's.", "work_of_separation_J_per_m2": "The energy to part the interface into two relaxed slabs, with the film still strained.", "shortest_distance_across_A": "The shortest distance between an atom of the substrate and one of the film.", "interface_dipole_eV": "How far joining raises the film's levels against the substrate's, from where a common vacuum level puts them.", "standard_errors": "Rough allowances for tied endings, a field in a slab, charge in r²SCAN's bands or a semimetal's gap on the k-mesh. They aren't statistical, and leave out the method's own error."}, "search": ["the learned potential PET-MAD, with D3's dispersion, relaxed 32 placings of 2 pairs of endings, and has a work of separation of 1.67 J/m² for this one", "ScAuSn(100) is made neutral by a partly filled outer plane, and ends, before relaxing and in 2 cells of its face, in Au, Sc₂Sn₂ at 1.6 Å", "BaTiO₃ ends, before relaxing and in one cell of its face, in TiO₂, BaO at 2.0 Å"], "other_endings": ["in the same DFT with BaTiO₃ ending in BaO, TiO₂ at 2.0 Å, which ranks 0.96 J/m² behind: valence offset −1.80 eV, conduction offset +1.56 eV, dipole −1.73 eV and work of separation 0.57 J/m², with a bare ionisation energy of 4.06 eV for BaTiO₃ and O–Au nearest across (its joined cell's furthest atom, of Au, moved 0.98 Å; less sure, for a field in a slab)"], "bonding": "shortest distance across 2.02 Å (O–Sc, the film's atom first); contacts within 1.17 times their covalent radii and 0.7 Å of both atoms' shortest: O–Sc 9.6 per nm² at 2.02–2.17 Å, Ti–Au 2.4 per nm² at 2.82–3.44 Å, Ti–Sn 3.6 per nm² at 3.01–3.28 Å", "structure": {"cell_A": [[0.0, 9.121, 0.0], [-9.121, 0.0, 0.0], [0.0, 0.0, 56.0]], "symbols": "Au Sc Sn Sc Sn Au Au Sc Sn Sc Sn Au Au Sc Sn Sc Sn Au Au Sc Sn Sc Sn Au Au Sc Sn Sc Sn Au Au Sc Sn Sc Sn Au Au Sc Sn Sc Sn Au Au Sc Sn Sc Sn Au Au Sc Sn Sc Sn Au Au Sc Sn Sc Sn Au Au Sc Sn Sc Sn Au Au Sc Sn Sc Sn Au Au Sc Sn Sc Sn Au Au Sc Sn Sc Sn Au Ba O Ti O O Ba O Ti O O Ba O Ti O O Ba O Ti O O Ba O Ti O O Ba O Ti O O Ba O Ti O O Ba O Ti O O Ba O Ti O O Ba O Ti O O Ba O Ti O O Ba O Ti O O Ba O Ti O O Ba O Ti O O Ba O Ti O O Ba O Ti O O Ba O Ti O O Ba O Ti O O Ba O Ti O O Ba O Ti O O Ba O Ti O O Ba O Ti O O Ba O Ti O O Ba O Ti O O Ba O Ti O O", "substrate_atoms": 84, "positions_from_the_learned_potential_A": [[-0.0, 2.28, 7.57], [-4.56, 4.4, 8.82], [-2.46, 2.28, 8.6], [-9.12, 4.72, 8.83], [-6.66, 2.28, 8.6], [-6.84, 4.56, 10.35], [-2.28, 4.56, 10.35], [-6.84, 2.28, 11.94], [-9.12, 4.57, 11.97], [-2.28, 2.28, 11.94], [-9.12, 9.12, 11.97], [0.0, 2.28, 13.56], [0.0, 6.84, 13.56], [-4.56, 4.56, 15.17], [-2.28, 2.28, 15.17], [0.0, 4.56, 15.17], [-6.84, 2.28, 15.17], [-6.84, 4.56, 16.78], [-2.28, 4.56, 16.78], [-6.84, 2.28, 18.39], [-0.0, 4.56, 18.39], [-6.84, 6.84, 18.39], [-4.56, 4.56, 18.39], [0.0, 2.28, 20.01], [-9.12, 6.84, 20.01], [-4.56, 4.56, 21.62], [-2.28, 2.28, 21.62], [0.0, 4.56, 21.62], [-2.28, 6.84, 21.62], [-6.84, 4.56, 23.23], [-2.28, 4.56, 23.23], [-2.21, 6.82, 24.84], [-9.12, 4.57, 24.9], [-2.27, 2.28, 24.8], [-0.0, 9.11, 24.87], [-9.12, 2.28, 26.47], [-9.08, 6.85, 26.54], [-8.69, 0.05, 28.21], [-6.75, 6.82, 27.98], [-8.87, 4.99, 29.06], [-6.86, 2.43, 28.03], [-2.25, 5.75, 27.92], [-4.56, 6.84, 7.57], [-9.12, 8.96, 8.82], [-7.02, 6.84, 8.6], [-4.56, 0.16, 8.83], [-2.1, 6.84, 8.6], [-2.28, 9.12, 10.35], [-6.84, 9.12, 10.35], [-2.28, 6.84, 11.94], [-4.56, 0.0, 11.97], [-6.84, 6.84, 11.94], [-4.56, 4.56, 11.97], [-4.56, 6.84, 13.56], [-4.56, 2.28, 13.56], [0.0, 0.0, 15.17], [-6.84, 6.84, 15.17], [-4.56, 0.0, 15.17], [-2.28, 6.84, 15.17], [-2.28, 0.0, 16.78], [-6.84, 0.0, 16.78], [-2.28, 6.84, 18.39], [-4.56, 9.12, 18.39], [-2.28, 2.28, 18.39], [-0.0, 9.12, 18.39], [-4.56, 6.84, 20.01], [-4.56, 2.28, 20.01], [0.0, 0.0, 21.62], [-6.84, 6.84, 21.62], [-4.56, 0.0, 21.62], [-6.84, 2.28, 21.62], [-2.28, 9.12, 23.23], [-6.84, 0.0, 23.23], [-6.89, 2.28, 24.83], [-4.55, 0.01, 24.85], [-6.88, 6.85, 24.82], [-4.57, 4.58, 24.8], [-4.55, 6.77, 26.38], [-4.6, 2.36, 26.36], [-4.86, 4.58, 28.34], [-2.3, 3.09, 27.74], [-2.32, 1.04, 29.77], [-2.54, 8.38, 27.5], [-5.32, 0.08, 28.06], [-4.15, 6.5, 48.37], [-1.26, 7.47, 48.43], [-1.46, 7.4, 46.55], [-3.1, 8.33, 46.54], [-2.21, 5.67, 46.54], [-4.13, 6.51, 44.53], [-1.27, 7.46, 44.54], [-1.48, 7.39, 42.58], [-3.06, 8.34, 42.58], [-2.19, 5.7, 42.58], [-4.13, 6.51, 40.61], [-1.27, 7.46, 40.62], [-1.48, 7.39, 38.64], [-3.06, 8.34, 38.64], [-2.19, 5.7, 38.64], [-4.13, 6.51, 36.67], [-1.27, 7.46, 36.68], [-1.43, 7.38, 34.77], [-3.05, 8.3, 34.7], [-2.18, 5.68, 34.69], [-4.07, 6.57, 32.76], [-1.21, 7.46, 32.68], [-1.44, 7.19, 30.81], [-2.87, 8.45, 30.75], [-2.23, 5.55, 30.9], [-0.5, 4.68, 48.37], [-6.73, 5.64, 48.43], [-6.93, 5.58, 46.55], [-8.57, 6.51, 46.54], [-7.68, 3.84, 46.54], [-0.48, 4.68, 44.53], [-6.74, 5.64, 44.54], [-6.96, 5.56, 42.58], [-8.54, 6.51, 42.58], [-7.67, 3.87, 42.58], [-0.48, 4.68, 40.61], [-6.75, 5.64, 40.62], [-6.96, 5.56, 38.64], [-8.54, 6.51, 38.64], [-7.67, 3.87, 38.64], [-0.48, 4.68, 36.67], [-6.75, 5.64, 36.68], [-6.91, 5.58, 34.75], [-8.55, 6.5, 34.7], [-7.65, 3.85, 34.69], [-0.38, 4.69, 32.79], [-6.77, 5.59, 32.68], [-6.58, 5.83, 30.76], [-8.75, 6.46, 30.55], [-8.02, 3.87, 30.61], [-5.97, 2.85, 48.37], [-3.09, 3.82, 48.43], [-3.28, 3.75, 46.55], [-4.92, 4.68, 46.54], [-4.03, 2.02, 46.54], [-5.95, 2.86, 44.53], [-3.09, 3.82, 44.54], [-3.31, 3.74, 42.58], [-4.89, 4.69, 42.58], [-4.02, 2.05, 42.58], [-5.95, 2.86, 40.61], [-3.1, 3.81, 40.62], [-3.31, 3.74, 38.64], [-4.89, 4.69, 38.64], [-4.02, 2.05, 38.64], [-5.95, 2.86, 36.67], [-3.1, 3.81, 36.68], [-3.29, 3.77, 34.77], [-4.9, 4.71, 34.71], [-4.03, 2.05, 34.72], [-5.87, 2.94, 32.72], [-3.21, 3.79, 32.72], [-3.04, 3.75, 30.83], [-4.98, 4.72, 30.44], [-3.97, 1.87, 30.76], [-2.32, 1.03, 48.37], [-8.56, 1.99, 48.43], [-8.75, 1.93, 46.55], [-1.27, 2.86, 46.54], [-0.39, 0.2, 46.54], [-2.3, 1.03, 44.53], [-8.57, 1.99, 44.54], [-8.78, 1.91, 42.58], [-1.24, 2.86, 42.58], [-0.37, 0.23, 42.58], [-2.3, 1.03, 40.61], [-8.57, 1.99, 40.62], [-8.78, 1.91, 38.64], [-1.24, 2.86, 38.64], [-0.37, 0.23, 38.64], [-2.3, 1.03, 36.67], [-8.57, 1.99, 36.68], [-8.73, 1.93, 34.77], [-1.24, 2.86, 34.7], [-0.35, 0.21, 34.71], [-2.29, 1.05, 32.92], [-8.63, 1.96, 32.67], [-8.55, 2.09, 30.81], [-1.41, 2.74, 30.8], [-0.29, 0.42, 30.08], [-7.79, 8.32, 48.37], [-4.91, 0.17, 48.43], [-5.1, 0.1, 46.55], [-6.75, 1.04, 46.54], [-5.86, 7.49, 46.54], [-7.78, 8.33, 44.53], [-4.92, 0.17, 44.54], [-5.13, 0.09, 42.58], [-6.71, 1.04, 42.58], [-5.84, 7.52, 42.58], [-7.78, 8.33, 40.61], [-4.92, 0.16, 40.62], [-5.13, 0.09, 38.64], [-6.71, 1.04, 38.64], [-5.84, 7.52, 38.64], [-7.78, 8.33, 36.67], [-4.92, 0.16, 36.68], [-5.14, 0.11, 34.73], [-6.75, 1.05, 34.68], [-5.87, 7.51, 34.69], [-7.77, 8.35, 32.72], [-4.9, 0.16, 32.77], [-5.18, 0.28, 30.82], [-6.77, 1.12, 30.94], [-5.85, 7.5, 30.9]], "relaxed_positions_A": [[-0.0, 2.28, 7.57], [-4.56, 4.4, 8.82], [-2.46, 2.28, 8.6], [-9.12, 4.72, 8.83], [-6.66, 2.28, 8.6], [-6.84, 4.56, 10.35], [-2.28, 4.56, 10.35], [-6.84, 2.28, 11.94], [-9.12, 4.57, 11.97], [-2.28, 2.28, 11.94], [-9.12, 9.12, 11.97], [0.0, 2.28, 13.56], [0.0, 6.84, 13.56], [-4.56, 4.56, 15.17], [-2.28, 2.28, 15.17], [0.0, 4.56, 15.17], [-6.84, 2.28, 15.17], [-6.84, 4.56, 16.78], [-2.28, 4.56, 16.78], [-6.84, 2.28, 18.39], [0.0, 4.56, 18.39], [-6.84, 6.84, 18.39], [-4.56, 4.56, 18.39], [0.0, 2.28, 20.01], [-9.12, 6.84, 20.01], [-4.56, 4.56, 21.62], [-2.28, 2.28, 21.62], [0.0, 4.56, 21.62], [-2.28, 6.84, 21.62], [-6.84, 4.56, 23.23], [-2.28, 4.56, 23.23], [-2.21, 6.84, 24.85], [-9.12, 4.61, 24.91], [-2.3, 2.29, 24.84], [-0.01, 9.15, 24.88], [-9.15, 2.32, 26.48], [-9.02, 6.91, 26.55], [-8.59, 0.1, 28.25], [-6.69, 6.92, 28.03], [-8.79, 4.94, 28.98], [-6.92, 2.57, 28.04], [-2.17, 5.75, 27.79], [-4.56, 6.84, 7.57], [-9.12, 8.96, 8.82], [-7.02, 6.84, 8.6], [-4.56, 0.16, 8.83], [-2.1, 6.84, 8.6], [-2.28, 9.12, 10.35], [-6.84, 9.12, 10.35], [-2.28, 6.84, 11.94], [-4.56, 0.0, 11.97], [-6.84, 6.84, 11.94], [-4.56, 4.56, 11.97], [-4.56, 6.84, 13.56], [-4.56, 2.28, 13.56], [0.0, 0.0, 15.17], [-6.84, 6.84, 15.17], [-4.56, 0.0, 15.17], [-2.28, 6.84, 15.17], [-2.28, 0.0, 16.78], [-6.84, 0.0, 16.78], [-2.28, 6.84, 18.39], [-4.56, 9.12, 18.39], [-2.28, 2.28, 18.39], [0.0, 9.12, 18.39], [-4.56, 6.84, 20.01], [-4.56, 2.28, 20.01], [0.0, 0.0, 21.62], [-6.84, 6.84, 21.62], [-4.56, 0.0, 21.62], [-6.84, 2.28, 21.62], [-2.28, 9.12, 23.23], [-6.84, 0.0, 23.23], [-6.89, 2.3, 24.86], [-4.56, 0.03, 24.85], [-6.85, 6.84, 24.84], [-4.57, 4.56, 24.8], [-4.54, 6.77, 26.36], [-4.61, 2.37, 26.42], [-4.86, 4.64, 28.39], [-2.32, 3.08, 27.81], [-2.29, 0.99, 29.8], [-2.57, 8.41, 27.48], [-5.41, 0.2, 28.06], [-4.12, 6.45, 48.41], [-1.24, 7.41, 48.47], [-1.43, 7.35, 46.6], [-3.08, 8.28, 46.59], [-2.19, 5.62, 46.58], [-4.11, 6.45, 44.57], [-1.25, 7.41, 44.58], [-1.46, 7.33, 42.63], [-3.04, 8.28, 42.63], [-2.17, 5.64, 42.63], [-4.11, 6.45, 40.66], [-1.25, 7.41, 40.66], [-1.46, 7.33, 38.69], [-3.04, 8.28, 38.69], [-2.17, 5.64, 38.69], [-4.11, 6.45, 36.72], [-1.25, 7.41, 36.72], [-1.39, 7.33, 34.79], [-3.02, 8.25, 34.74], [-2.16, 5.61, 34.72], [-4.06, 6.51, 32.79], [-1.18, 7.39, 32.7], [-1.39, 7.1, 30.86], [-2.79, 8.35, 30.74], [-2.2, 5.48, 30.93], [-0.47, 4.62, 48.41], [-6.71, 5.59, 48.47], [-6.91, 5.52, 46.6], [-8.55, 6.46, 46.59], [-7.66, 3.79, 46.58], [-0.46, 4.63, 44.57], [-6.72, 5.59, 44.58], [-6.94, 5.51, 42.63], [-8.51, 6.46, 42.63], [-7.65, 3.82, 42.63], [-0.46, 4.63, 40.66], [-6.72, 5.58, 40.66], [-6.94, 5.51, 38.69], [-8.51, 6.46, 38.69], [-7.65, 3.82, 38.69], [-0.46, 4.63, 36.72], [-6.72, 5.58, 36.72], [-6.86, 5.55, 34.77], [-8.53, 6.46, 34.73], [-7.64, 3.77, 34.73], [-0.36, 4.62, 32.84], [-6.75, 5.53, 32.71], [-6.64, 5.78, 30.82], [-8.66, 6.4, 30.58], [-8.02, 3.85, 30.64], [-5.95, 2.8, 48.41], [-3.06, 3.77, 48.47], [-3.26, 3.7, 46.6], [-4.9, 4.63, 46.59], [-4.01, 1.97, 46.58], [-5.93, 2.81, 44.57], [-3.07, 3.76, 44.58], [-3.29, 3.69, 42.63], [-4.87, 4.63, 42.63], [-4.0, 2.0, 42.63], [-5.93, 2.81, 40.66], [-3.07, 3.76, 40.66], [-3.29, 3.69, 38.69], [-4.87, 4.63, 38.69], [-4.0, 2.0, 38.69], [-5.93, 2.81, 36.72], [-3.07, 3.76, 36.72], [-3.24, 3.72, 34.78], [-4.89, 4.67, 34.74], [-4.02, 1.97, 34.77], [-5.87, 2.89, 32.77], [-3.2, 3.72, 32.75], [-3.08, 3.69, 30.86], [-4.96, 4.65, 30.46], [-3.95, 1.79, 30.81], [-2.3, 0.97, 48.41], [-8.54, 1.94, 48.47], [-8.73, 1.88, 46.6], [-1.25, 2.81, 46.59], [-0.36, 0.14, 46.58], [-2.28, 0.98, 44.57], [-8.54, 1.94, 44.58], [-8.76, 1.86, 42.63], [-1.22, 2.81, 42.63], [-0.35, 0.17, 42.63], [-2.28, 0.98, 40.66], [-8.55, 1.93, 40.66], [-8.76, 1.86, 38.69], [-1.22, 2.81, 38.69], [-0.35, 0.17, 38.69], [-2.28, 0.98, 36.72], [-8.55, 1.93, 36.72], [-8.69, 1.9, 34.78], [-1.25, 2.82, 34.74], [-0.33, 0.16, 34.74], [-2.27, 0.98, 32.97], [-8.6, 1.92, 32.72], [-8.58, 2.07, 30.84], [-1.41, 2.65, 30.86], [-0.27, 0.4, 30.08], [-7.77, 8.27, 48.41], [-4.89, 0.12, 48.47], [-5.08, 0.05, 46.6], [-6.72, 0.98, 46.59], [-5.84, 7.44, 46.58], [-7.75, 8.28, 44.57], [-4.9, 0.11, 44.58], [-5.11, 0.04, 42.63], [-6.69, 0.99, 42.63], [-5.82, 7.47, 42.63], [-7.75, 8.28, 40.66], [-4.9, 0.11, 40.66], [-5.11, 0.04, 38.69], [-6.69, 0.99, 38.69], [-5.82, 7.47, 38.69], [-7.75, 8.28, 36.72], [-4.9, 0.11, 36.72], [-5.1, 0.08, 34.75], [-6.72, 1.0, 34.72], [-5.85, 7.43, 34.73], [-7.75, 8.31, 32.78], [-4.88, 0.09, 32.8], [-5.19, 0.21, 30.87], [-6.75, 1.06, 31.0], [-5.85, 7.44, 30.95]], "largest_force_eV_per_A": 0.079}, "notes_on_the_results": {"warnings": ["ScAuSn's bare levels, and so the dipole, are those of its partly filled plane, and may be far from a real surface's. So may the line-up, where the crystals hardly bond.", "In the slab of BaTiO₃, the elements' potentials have shifted from the bulk's by amounts that differ by 0.41 eV, and their mean places its edges.", "In r²SCAN's narrower gaps the two crystals' bands overlap, so charge that passes between them may make the offsets too small.", "The joined cell has rearranged, moving an atom of Sc in ScAuSn by 3.0 Å, and another search could end elsewhere.", "The crystals have begun to react or mix, and the values include that. These atoms have lost at least half of their shortest bonds to their own crystal, and are bonded to the other: 1 Sc of ScAuSn (from Au to O)."]}, "run_times": ["structure search with the learned potential PET-MAD and D3 (209 atoms): 580 s on 16 vCPUs (AMD EPYC).", "r²SCAN+rVV10 potentials and edges of a bulk crystal in our DFT code, 2 runs (3 to 5 atoms): 4 to 17 s each on 16 vCPUs (AMD EPYC, Intel Xeon).", "HSE06 band edges of a bulk crystal in our DFT code, 2 runs (3 to 5 atoms): 10 to 19 s each on 16 vCPUs (AMD EPYC, Intel Xeon).", "r²SCAN+rVV10 relaxation of a slab in our DFT code (209 atoms): 4,036 s on 16 vCPUs (Intel Xeon).", "r²SCAN+rVV10 single point of a slab in our DFT code, 5 runs (84 to 209 atoms): 27 to 295 s each on 16 vCPUs (AMD EPYC, Intel Xeon).", "r²SCAN+rVV10 relaxation of a slab in our DFT code, 4 runs (84 to 209 atoms): 95 to 1,299 s each on 16 vCPUs (AMD EPYC, Intel Xeon)."]}